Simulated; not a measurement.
{"material": "P4₂/mnm MgF₂(110) on R-3m RbTmO₂(0001)", "family": "junctions of semiconductors and insulators", "design": {"substrate": "RbTmO2", "film": "MgF2", "fit": 1}, "method": "One abrupt interface between two stoichiometric slabs in vacuum, at 0 K, with the film strained to the substrate. Indices are on the axes of each space group's standard setting. Each crystal was relaxed beforehand in r²SCAN+rVV10 in VASP. The learned potential PET-MAD ranked its faces and endings, and with D3 chose the arrangement, and but for magnetic metals and some other magnets set the film's thinning and inner displacements and each slab's far face, which DFT holds as they are. r²SCAN+rVV10 in our DFT code (PAW, 480 eV, dipole correction) relaxed up to 6 Å on each side of the interface, and the same atoms of each slab alone, for up to three pairs of endings. The values are those of the pair with the highest work of separation less the cost of its two cuts, which is the potential's less what the bare slabs gain in DFT. Band edges are those of the unstrained bulk crystals in HSE06, plus any spin–orbit shift from r²SCAN in VASP, lined up by the atoms' potentials in each slab's middle, and followed to the interface along any field there.", "check_against_measurements": {"summary": "The valence offsets were compared with published measurements on 103 pairs, whatever face was measured, and the conduction offsets on 40, many of them derived from measured gaps. They were 0.91 and 0.93 eV off (root mean square). Half of the valence offsets were within 0.38 eV, but 19 missed by over 1 eV, and the worst by 3.9 eV. Sorted afterwards, those with a face that is said to be made neutral by a partly filled plane, or with a warning of a field, did no better than predicting no change, and those with a gap of over 6 eV were about 1.2 eV off. The work and the dipole are unchecked. About a fifth of the library was added after this comparison: most of its magnets, ordered alloys and semimetals, every crystal of over 24 atoms, and those with Pr, Nd or a noble gas.", "properties": {"valence offset": {"bar": "missed, with a mean error in a change of 0.92 eV, against a bar of 0.35 and 1.76 for predicting no change", "least_change_taken_as_resolved": "0.95 eV"}, "conduction offset": {"bar": "missed, with a mean error in a change of 0.70 eV, against a bar of 0.35 and 1.42 for predicting no change", "least_change_taken_as_resolved": "0.95 eV"}}}, "known_limit": "Where our DFT code holds a lanthanide's 4f shell in the core, it uses pslibrary's PAW files with an added f projector. That projector was set by agreement with VASP, so a repeat in VASP isn't wholly independent.", "warnings": ["The 4f electrons of Tm are held in the core, as for a trivalent atom, by pslibrary's PAW files with an added f projector that was set by agreement with VASP.", "Nothing tests how far the two crystals would react in time, or whether this interface could be grown. Other faces, endings or oxygen contents can give very different values."], "caution": "Some of these results are doubtful; see the notes after them.", "substrate": {"formula": "RbTmO2", "space_group": "R-3m", "lattice_lengths_A": [3.403, 3.403, 19.381], "face": "(0001)", "cells_in_the_ending": 2, "outer_planes_before_relaxing": "Rb, O₂ at 2.1 Å", "on_the_relaxed_bare_face": "each element's outermost atom lies at a depth of 0.0 Å for Rb, 1.8 Å for O and 2.9 Å for Tm", "hse06_gap_eV": 5.12, "r2scan_rvv10_gap_without_spin_orbit_coupling_eV": 4.12, "spin_orbit_coupling_included": true, "bare_ionisation_energy_eV": 2.18, "bare_electron_affinity_eV": -2.93}, "film": {"formula": "MgF2", "space_group": "P4_2/mnm", "lattice_lengths_A": [4.586, 4.586, 3.027], "face": "(110)", "cells_in_the_ending": 1, "outer_planes_before_relaxing": "F, Mg₂F₂ at 1.3 Å, F at 2.6 Å", "on_the_relaxed_bare_face": "each element's outermost atom lies at a depth of 0.0 Å for F and 1.2 Å for Mg", "note": "The lattice lengths are the unstrained crystal's, and the bare levels the strained film's.", "hse06_gap_eV": 9.63, "r2scan_rvv10_gap_without_spin_orbit_coupling_eV": 8.14, "spin_orbit_coupling_included": false, "bare_ionisation_energy_eV": 11.45, "bare_electron_affinity_eV": 1.82}, "fit": "2 cells of MgF₂(110) on 4 of RbTmO₂(0001), with [001] along [1-100], in 40.1 Å² and 120 atoms; the film is strained by +4.9% and −2.6% in the plane and +0.6% along its normal", "values": {"valence_offset_eV": -8.13, "conduction_offset_eV": -3.62, "work_of_separation_J_per_m2": 0.17, "shortest_distance_across_A": 3.44, "interface_dipole_eV": 1.13, "alignment": "staggered (type II), with the lower conduction edge in MgF₂ and the higher valence edge in RbTmO₂"}, "standard_errors": {}, "definitions": {"valence_offset_eV": "The film's valence edge less the substrate's.", "conduction_offset_eV": "The film's conduction edge less the substrate's.", "work_of_separation_J_per_m2": "The energy to part the interface into two relaxed slabs, with the film still strained.", "shortest_distance_across_A": "The shortest distance between an atom of the substrate and one of the film.", "interface_dipole_eV": "How far joining raises the film's levels against the substrate's, from where a common vacuum level puts them."}, "search": ["the learned potential PET-MAD, with D3's dispersion, relaxed 32 placings, and has a work of separation of 0.55 J/m² for this one", "RbTmO₂(0001) is made neutral by a partly filled outer plane, and ends, before relaxing and in 2 cells of its face, in Rb, O₂ at 2.1 Å", "MgF₂ ends, before relaxing and in one cell of its face, in F, Mg₂F₂ at 1.3 Å, F at 2.6 Å", "the potential has no spin, and was given Y in place of Tm"], "other_endings": [], "bonding": "shortest distance across 3.44 Å (F–Rb, the film's atom first); contacts within 1.17 times their covalent radii and 0.7 Å of both atoms' shortest: none", "structure": {"cell_A": [[-5.105, -2.947, 0.0], [3.403, -5.895, 0.0], [0.0, 0.0, 53.76]], "symbols": "Rb O O Tm Tm O O Rb Rb O O Tm Tm O O Rb Rb O O Tm Tm O O Rb Rb O O Tm Tm O O Rb Rb O O Tm Tm O O Rb Rb O O Tm Tm O O Rb F Mg Mg F F F F Mg Mg F F F F Mg Mg F F F F Mg Mg F F F F Mg Mg F F F F Mg Mg F F F F Mg Mg F F F F Mg Mg F F F F Mg Mg F F F F Mg Mg F F F F Mg Mg F F F F Mg Mg F F F", "substrate_atoms": 48, "positions_from_the_learned_potential_A": [[-1.83, -3.02, 6.51], [-3.36, -3.9, 8.46], [1.64, -6.91, 8.36], [0.0, -1.96, 9.47], [-0.01, -7.86, 9.61], [-1.68, -2.93, 10.76], [3.37, -5.91, 10.71], [-1.7, -0.98, 12.81], [-3.4, -3.93, 12.81], [-3.4, -1.96, 14.92], [-0.0, -1.96, 14.92], [-5.1, -2.95, 16.04], [-1.7, -2.95, 16.04], [-1.7, -0.98, 17.16], [-3.4, -3.93, 17.16], [0.0, -1.96, 19.27], [-3.4, -1.96, 19.27], [-1.73, -2.96, 21.26], [-1.68, -8.82, 21.32], [-3.42, -3.94, 22.58], [-1.7, -0.98, 22.45], [-0.05, -2.0, 23.58], [0.05, -7.83, 23.67], [-1.59, -2.93, 25.59], [-0.13, -5.97, 6.51], [-1.66, -6.85, 8.46], [-0.06, -3.96, 8.36], [1.71, -4.91, 9.47], [-1.71, -4.92, 9.61], [0.02, -5.88, 10.76], [1.66, -2.97, 10.71], [0.0, -3.93, 12.81], [-1.7, -6.88, 12.81], [-1.7, -4.91, 14.92], [1.7, -4.91, 14.92], [-3.4, -5.89, 16.04], [0.0, -5.89, 16.04], [0.0, -3.93, 17.16], [-1.7, -6.88, 17.16], [1.7, -4.91, 19.27], [-1.7, -4.91, 19.27], [-0.03, -5.91, 21.26], [-3.38, -5.88, 21.31], [-1.72, -6.89, 22.58], [0.0, -3.93, 22.44], [1.65, -4.94, 23.57], [-1.65, -4.88, 23.66], [0.07, -5.8, 25.58], [-0.35, -8.03, 47.25], [-2.05, -5.08, 45.85], [-1.63, -8.76, 46.08], [-2.69, -6.92, 46.05], [-3.96, -4.72, 46.06], [-0.35, -8.03, 44.68], [-2.05, -5.08, 43.93], [-0.35, -8.03, 42.7], [-3.33, -5.82, 42.63], [-4.35, -4.04, 42.67], [-2.3, -7.59, 42.67], [-2.05, -5.08, 41.36], [-0.35, -8.03, 40.68], [-2.05, -5.08, 39.39], [-1.62, -8.77, 39.39], [-2.65, -6.98, 39.39], [-4.0, -4.66, 39.39], [-0.35, -8.03, 38.1], [-2.05, -5.08, 37.42], [-0.35, -8.03, 36.13], [-3.33, -5.82, 36.13], [-4.35, -4.03, 36.13], [-2.3, -7.6, 36.13], [-2.05, -5.08, 34.84], [-0.35, -8.03, 34.16], [-2.05, -5.08, 32.85], [-1.63, -8.76, 32.93], [-2.65, -6.99, 32.8], [-4.0, -4.65, 32.8], [-0.35, -8.03, 31.59], [-2.06, -5.09, 30.8], [-0.36, -8.04, 29.72], [-3.33, -5.82, 29.41], [-4.39, -3.98, 29.43], [-2.26, -7.67, 29.42], [-2.03, -5.07, 28.22], [2.2, -6.55, 47.25], [0.5, -3.61, 45.85], [0.92, -7.29, 46.08], [-0.14, -5.44, 46.05], [-1.41, -3.24, 46.06], [2.2, -6.55, 44.68], [0.5, -3.61, 43.93], [2.2, -6.56, 42.7], [-0.77, -4.34, 42.63], [-1.8, -2.57, 42.67], [0.25, -6.12, 42.67], [0.5, -3.61, 41.36], [2.21, -6.56, 40.68], [0.5, -3.61, 39.39], [0.93, -7.29, 39.39], [-0.1, -5.51, 39.39], [-1.45, -3.18, 39.39], [2.2, -6.55, 38.1], [0.5, -3.61, 37.42], [2.2, -6.56, 36.13], [-0.77, -4.34, 36.13], [-1.8, -2.56, 36.13], [0.25, -6.13, 36.13], [0.5, -3.61, 34.84], [2.21, -6.56, 34.16], [0.5, -3.61, 32.85], [0.93, -7.29, 32.93], [-0.1, -5.51, 32.8], [-1.45, -3.18, 32.79], [2.2, -6.55, 31.59], [0.52, -3.61, 30.8], [2.21, -6.56, 29.72], [-0.78, -4.35, 29.48], [-1.84, -2.5, 29.42], [0.3, -6.2, 29.41], [0.48, -3.62, 28.22]], "relaxed_positions_A": [[-1.83, -3.02, 6.51], [-3.36, -3.9, 8.46], [1.64, -6.91, 8.36], [0.0, -1.96, 9.47], [-0.01, -7.86, 9.61], [-1.68, -2.93, 10.76], [3.37, -5.91, 10.71], [-1.7, -0.98, 12.81], [-3.4, -3.93, 12.81], [-3.4, -1.96, 14.92], [0.0, -1.96, 14.92], [-5.1, -2.95, 16.04], [-1.7, -2.95, 16.04], [-1.7, -0.98, 17.16], [-3.4, -3.93, 17.16], [0.0, -1.96, 19.27], [-3.4, -1.96, 19.27], [-1.73, -2.96, 21.35], [-1.67, -8.83, 21.41], [-3.42, -3.94, 22.58], [-1.7, -0.98, 22.45], [-0.05, -2.0, 23.56], [0.06, -7.83, 23.67], [-1.58, -2.92, 25.49], [-0.13, -5.97, 6.51], [-1.66, -6.85, 8.46], [-0.06, -3.96, 8.36], [1.71, -4.91, 9.47], [-1.71, -4.92, 9.61], [0.02, -5.88, 10.76], [1.66, -2.97, 10.71], [0.0, -3.93, 12.81], [-1.7, -6.88, 12.81], [-1.7, -4.91, 14.92], [1.7, -4.91, 14.92], [-3.4, -5.89, 16.04], [0.0, -5.89, 16.04], [0.0, -3.93, 17.16], [-1.7, -6.88, 17.16], [1.7, -4.91, 19.27], [-1.7, -4.91, 19.27], [-0.03, -5.91, 21.35], [-3.37, -5.88, 21.4], [-1.72, -6.89, 22.58], [0.01, -3.93, 22.44], [1.65, -4.94, 23.56], [-1.64, -4.88, 23.65], [0.09, -5.81, 25.5], [-0.35, -8.03, 47.17], [-2.05, -5.08, 45.77], [-1.63, -8.76, 46.0], [-2.69, -6.92, 45.97], [-3.96, -4.71, 45.98], [-0.35, -8.03, 44.6], [-2.05, -5.08, 43.85], [-0.35, -8.03, 42.62], [-3.33, -5.82, 42.54], [-4.35, -4.04, 42.58], [-2.3, -7.59, 42.59], [-2.05, -5.08, 41.28], [-0.35, -8.03, 40.6], [-2.05, -5.08, 39.31], [-1.62, -8.76, 39.31], [-2.65, -6.98, 39.31], [-4.0, -4.65, 39.3], [-0.35, -8.03, 38.01], [-2.05, -5.08, 37.33], [-0.35, -8.03, 36.04], [-3.33, -5.82, 36.04], [-4.35, -4.03, 36.04], [-2.3, -7.6, 36.04], [-2.05, -5.08, 34.75], [-0.35, -8.03, 34.07], [-2.05, -5.08, 32.73], [-1.62, -8.76, 32.81], [-2.65, -6.99, 32.77], [-4.0, -4.64, 32.77], [-0.35, -8.03, 31.5], [-2.06, -5.08, 30.75], [-0.35, -8.02, 29.57], [-3.33, -5.81, 29.31], [-4.39, -3.98, 29.38], [-2.27, -7.65, 29.38], [-2.03, -5.06, 28.16], [2.2, -6.55, 47.17], [0.5, -3.6, 45.77], [0.92, -7.29, 46.0], [-0.14, -5.44, 45.97], [-1.41, -3.24, 45.98], [2.2, -6.55, 44.6], [0.5, -3.61, 43.85], [2.2, -6.55, 42.62], [-0.77, -4.34, 42.54], [-1.8, -2.57, 42.58], [0.25, -6.12, 42.59], [0.5, -3.61, 41.28], [2.21, -6.56, 40.6], [0.5, -3.61, 39.31], [0.93, -7.29, 39.31], [-0.1, -5.51, 39.31], [-1.45, -3.18, 39.3], [2.2, -6.55, 38.01], [0.5, -3.61, 37.33], [2.21, -6.55, 36.04], [-0.77, -4.34, 36.04], [-1.8, -2.56, 36.04], [0.26, -6.13, 36.04], [0.5, -3.61, 34.75], [2.21, -6.56, 34.07], [0.5, -3.6, 32.73], [0.93, -7.29, 32.81], [-0.1, -5.51, 32.76], [-1.45, -3.17, 32.76], [2.2, -6.55, 31.5], [0.51, -3.6, 30.75], [2.21, -6.55, 29.58], [-0.78, -4.34, 29.38], [-1.84, -2.5, 29.38], [0.29, -6.18, 29.38], [0.48, -3.62, 28.16]], "largest_force_eV_per_A": 0.057}, "notes_on_the_results": {"warnings": ["Alone, the slab of RbTmO₂ has states deep in its gap, as a face that isn't fully reconstructed does. Its bare levels, the dipole and the work may therefore be far from a real surface's, and so may the line-up where the crystals hardly bond."]}, "run_times": ["structure search with the learned potential PET-MAD and D3 (120 atoms): 193 s on 16 vCPUs (Intel Xeon).", "r²SCAN+rVV10 potentials and edges of a bulk crystal in our DFT code, 2 runs (4 to 6 atoms): 3 to 5 s each on 16 vCPUs (AMD EPYC).", "HSE06 band edges of a bulk crystal in our DFT code (4 atoms): 40 s on 16 vCPUs (AMD EPYC).", "HSE06 band edges of a bulk crystal in our DFT code (6 atoms): 5 s on 16 vCPUs (Intel Xeon).", "r²SCAN+rVV10 relaxation of a slab in our DFT code, 3 runs (48 to 120 atoms): 59 to 1,136 s each on 16 vCPUs (AMD EPYC, Intel Xeon).", "r²SCAN+rVV10 single point of a slab in our DFT code, 3 runs (48 to 120 atoms): 31 to 174 s each on 16 vCPUs (Intel Xeon)."]}